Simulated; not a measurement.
{"formula": "Cs3Mn2H9", "space_group": "P6_3/mmc", "property": "effective masses", "method": {"name": "r²SCAN without spin–orbit coupling or phonons, as the bare bands' conductivity masses, averaged over each edge's carriers at 300 K", "program": "The DFT code and BoltzTraP2 26.3.1"}, "notes": ["A carrier's mass is the harmonic mean over directions.", "The distance to the next band is the least at one k-point, among the states within 0.1 eV of the edge.", "The masses are averaged over magnetic domains.", "The moments are held in their order, which a real crystal may have lost at 300 K. Another order, even of nearly the same energy, can halve or double a heavy mass.", "The remaining notes are on the crystal's structure and ground state.", "r²SCAN can choose the wrong magnetic order, or give one to a crystal that really has none."], "caution": "Some of these results are doubtful; see the notes after them.", "values": {"electron_mass_mₑ": 4.3, "electron_masses_by_direction_mₑ": {"in the ab plane": 8.9, "along c": 2.1}, "electron_density_of_states_mass_mₑ": 3.9, "effective_density_of_conduction_states_at_300_K_per_cm3": 1.9e+20, "distance_to_the_next_conduction_band_of_its_spin_eV": 0.0, "hole_mass_mₑ": 18, "hole_masses_by_direction_mₑ": {"in the ab plane": 24, "along c": 12}, "hole_density_of_states_mass_mₑ": 10, "effective_density_of_valence_states_at_300_K_per_cm3": 8.3e+20, "distance_to_the_next_valence_band_of_its_spin_eV": 0.0}, "structure": {"cell": {"a": 6.418, "c": 15.388}, "sites": [["Cs", "2b", 0, 0, 0.25], ["Cs", "4f", "1/3", "2/3", 0.0766], ["Mn", "4f", "1/3", "2/3", 0.6629], ["H", "6h", 0.5596, 0.1192, 0.25], ["H", "12k", 0.1993, 0.3986, 0.6094]], "relaxed_in": "r²SCAN", "starting_structure": "a guess, made by putting other elements into another crystal's structure, and relaxing or resizing it with learned potentials"}, "ground_state": {"method": "r²SCAN", "program": "dft", "energy_above_hull_meV_per_atom": 0, "magnetic_order": "antiferromagnetic"}, "notes_on_the_results": {"notes": ["HSE06 puts a band edge in another valley, so the masses may differ from these.", "The gap of these bands, 1.40 eV, is well under HSE06's, 2.34, but HSE06 can overstate the gaps of such compounds, so either may be the nearer.", "The magnetic cell is twice as large as the crystal's primitive cell. That folds the bands, so the next band can be the same one, brought from another wavevector.", "The remaining notes are on the crystal's structure and ground state.", "Without a U, the gap in r²SCAN of a compound with moments on an open d shell can be several times too narrow."], "on_the_method": {"known_error": "We have no test on magnets or on bands as narrow as its electrons' and holes', whose masses depend strongly on the functional, and whose real carriers often hop as small polarons."}}, "run_times": {"this_property": ["r²SCAN single point with band energies, 6 runs (56 atoms, 36 k-points, spin-polarised): from 19 s (bands at 16 k-points) to 6.5 min (bands at 320 k-points) on 16 vCPUs, summing to 18 min.", "BoltzTraP2, band interpolation and Boltzmann transport (56 atoms, 22 bands, 215 irreducible k-points): 8 s on 4 vCPUs (AMD EPYC).", "Together these used 4.8 vCPU-hours."]}}